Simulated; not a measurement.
{"formula": "Cm(CN2)F", "space_group": "Cmcm", "property": "magnetic ordering temperature, exchange couplings and magnons", "method": {"name": "r²SCAN fit to collinear orders' energies, with a classical Monte Carlo", "program": "The DFT code and UppASD 6.0.2", "known_error": "Our tests had too few crystals with such spins to give its error."}, "notes": ["These values belong to the calculated collinear order, which may well not be the real one, and another order would have others.", "The couplings are from the energies of collinear orders, with the relaxed crystal held. 14 runs were made, in cells of up to 20 atoms. The k-meshes have 40 to 80 points.", "The Curie–Weiss temperature is much rougher than an ordering temperature, and can have the wrong sign where couplings compete.", "With the same couplings, quantum spins S would have mean-field and Curie–Weiss temperatures (S + 1)/S times as large as these classical ones.", "The remaining notes are on the crystal's structure and ground state.", "Nearly all the compounds of Cm from which the hull is built are copies of like elements' compounds, so a missing competing phase is likelier than usual.", "The gap in r²SCAN is typically 20 to 30% too narrow, by our tests.", "r²SCAN can choose the wrong magnetic order, or give one to a crystal that really has none."], "caution": "Some of these results are doubtful; see the notes after them.", "values": {"neel_temperature_K": null}, "structure": {"cell": {"a": 3.696, "b": 8.777, "c": 7.62}, "sites": [["Cm", "4c", 0, 0.275, 0.25], ["C", "4a", 0, 0, 0], ["N", "8f", 0, 0.1314, 0.5525], ["F", "4c", 0, 0.5882, 0.25]], "relaxed_in": "r²SCAN", "starting_structure": "a guess, made by putting other elements into another crystal's structure, with its cell estimated from like compounds, by learned potentials and a fit to DFT's volumes"}, "ground_state": {"method": "r²SCAN", "program": "dft", "energy_above_hull_meV_per_atom": 0, "magnetic_order": "antiferromagnetic"}, "notes_on_the_results": {"notes": ["Because of the f moments of Cm, none of the figures below is given as a value.", "They are fitted to E = −Σ J e·e over pairs of unit vectors, so a positive J favours parallel spins. There are 5 couplings, out to 6.1 Å, which take in those of longer bonds. Of the couplings, 1 is too small to tell from none, and taken as none. The model lacks a coupling between spins two steps apart along a row of neighbours, at 7.4 Å, which no order in a merely doubled cell can show. The fit misses the energies by 0.02 meV per spin, where those energies span 6.2 meV per spin. The spins are Cm 7.0 μB, by the orders' net moments. Spin–orbit coupling is left out, and the functional describes the f moments of Cm badly, so what follows may be far from the truth.", "The chief couplings in meV, each with the first atom's number of such neighbours and how their spins lie: Cm–Cm −2.34 (2 at 3.70 Å, opposed), −0.40 (4 at 4.26 Å, half opposed), −0.02 (2 at 5.49 Å, parallel), −0.34 (2 at 6.15 Å, opposed).", "All of one atom's couplings add up to: Cm +5.31 meV. In such a sum each counts as positive where it favours this order. In the model, parallel spins lie 6.1 meV per spin above this order, with the structure held.", "Cooled in UppASD, the model ends in a spiral or canted state, 0.08 meV per spin below this order. That gain is 2.8% of the cooled state's energy. In that state the Cm–Cm pairs at 4.26 Å that are parallel in this order have a mean cosine of −0.06, and the Cm–Cm pairs at 4.26 Å that are opposed in this order have a mean cosine of −0.11.", "In a classical Monte Carlo (UppASD) the cooled state orders at 8.5 K, against 21 K in mean field. That state isn't the collinear order that was calculated. The Curie–Weiss temperature is −27 K for these classical spins."]}, "run_times": {"this_property": ["r²SCAN single point, 13 runs (spin-polarised): from 21 s (10 atoms, 80 k-points) to 69 s (20 atoms, 40 k-points) on 4 vCPUs (Intel Xeon), summing to 10 min.", "r²SCAN single point (20 atoms, 45 k-points, spin-polarised): 7 s on 16 vCPUs (AMD EPYC).", "UppASD, classical Heisenberg Monte Carlo temperature scan with the model's ground state (4 spins and 20 couplings per cell, supercells of some thousands of spins): 35 s on 16 vCPUs (Intel Xeon).", "Together these used 51 vCPU-minutes."]}}